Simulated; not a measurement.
{"material": "C2/m Y₂Si₂O₇(010) on R-3m AgInO₂(01-12)", "family": "junctions of semiconductors and insulators", "design": {"substrate": "AgInO2", "film": "Y2Si2O7", "fit": 1}, "method": "One abrupt interface between two stoichiometric slabs in vacuum, at 0 K, with the film strained to the substrate. Indices are on the axes of each space group's standard setting. Each crystal was relaxed beforehand in r²SCAN+rVV10 in VASP. The learned potential PET-MAD ranked its faces and endings, and with D3 chose the arrangement, and but for magnetic metals and some other magnets set the film's thinning and inner displacements and each slab's far face, which DFT holds as they are. r²SCAN+rVV10 in our DFT code (PAW, 480 eV, dipole correction) relaxed up to 6 Å on each side of the interface, and the same atoms of each slab alone, for up to three pairs of endings. The values are those of the pair with the highest work of separation less the cost of its two cuts, which is the potential's less what the bare slabs gain in DFT. Band edges are those of the unstrained bulk crystals in HSE06, plus any spin–orbit shift from r²SCAN in VASP, lined up by the atoms' potentials in each slab's middle, and followed to the interface along any field there.", "check_against_measurements": {"summary": "The valence offsets were compared with published measurements on 103 pairs, whatever face was measured, and the conduction offsets on 40, many of them derived from measured gaps. They were 0.91 and 0.93 eV off (root mean square). Half of the valence offsets were within 0.38 eV, but 19 missed by over 1 eV, and the worst by 3.9 eV. Sorted afterwards, those with a face that is said to be made neutral by a partly filled plane, or with a warning of a field, did no better than predicting no change, and those with a gap of over 6 eV were about 1.2 eV off. The work and the dipole are unchecked. About a fifth of the library was added after this comparison: most of its magnets, ordered alloys and semimetals, every crystal of over 24 atoms, and those with Pr, Nd or a noble gas.", "properties": {"valence offset": {"bar": "missed, with a mean error in a change of 0.92 eV, against a bar of 0.35 and 1.76 for predicting no change", "least_change_taken_as_resolved": "0.95 eV"}, "conduction offset": {"bar": "missed, with a mean error in a change of 0.70 eV, against a bar of 0.35 and 1.42 for predicting no change", "least_change_taken_as_resolved": "0.95 eV"}}}, "known_limit": "Our DFT code often warns that a k-mesh, which is shifted off Γ, lacks the crystal's symmetry. For 107 bulk crystals with that warning, the HSE06 gaps were within 0.1 eV of VASP's. Its effect on the slabs is untested.", "warnings": ["Nothing tests how far the two crystals would react in time, or whether this interface could be grown. Other faces, endings or oxygen contents can give very different values."], "substrate": {"formula": "AgInO2", "space_group": "R-3m", "lattice_lengths_A": [3.275, 3.275, 18.912], "face": "(01-12)", "cells_in_the_ending": 1, "outer_planes_before_relaxing": "O, AgIn at 0.6 Å, O at 1.2 Å, O at 2.7 Å", "on_the_relaxed_bare_face": "each element's outermost atom lies at a depth of 0.0 Å for O, 0.6 Å for In and 0.7 Å for Ag", "hse06_gap_eV": 1.62, "r2scan_rvv10_gap_without_spin_orbit_coupling_eV": 0.7, "spin_orbit_coupling_included": true, "bare_ionisation_energy_eV": 6.28, "bare_electron_affinity_eV": 4.66}, "film": {"formula": "Y2Si2O7", "space_group": "C2/m", "lattice_lengths_A": [6.876, 8.965, 4.718], "face": "(010)", "cells_in_the_ending": 1, "outer_planes_before_relaxing": "Y, O₂ at 0.4 Å, Si₂O₃ at 1.7 Å", "on_the_relaxed_bare_face": "each element's outermost atom lies at a depth of 0.0 Å for Y, 0.1 Å for O and 1.4 Å for Si", "note": "The lattice lengths are the unstrained crystal's, and the bare levels the strained film's.", "hse06_gap_eV": 6.62, "r2scan_rvv10_gap_without_spin_orbit_coupling_eV": 5.37, "spin_orbit_coupling_included": true, "bare_ionisation_energy_eV": 6.28, "bare_electron_affinity_eV": -0.34}, "fit": "2 cells of Y₂Si₂O₇(010) on 3 of AgInO₂(01-12), with [101] along [20-2-1], in 64.7 Å² and 218 atoms; the film is strained by +4.4% and −2.5% in the plane and −0.3% along its normal", "values": {"valence_offset_eV": -0.92, "conduction_offset_eV": 4.08, "work_of_separation_J_per_m2": 1.38, "shortest_distance_across_A": 2.11, "interface_dipole_eV": -0.92, "alignment": "straddling (type I), with the lower conduction edge in AgInO₂ and the higher valence edge in AgInO₂"}, "standard_errors": {}, "definitions": {"valence_offset_eV": "The film's valence edge less the substrate's.", "conduction_offset_eV": "The film's conduction edge less the substrate's.", "work_of_separation_J_per_m2": "The energy to part the interface into two relaxed slabs, with the film still strained.", "shortest_distance_across_A": "The shortest distance between an atom of the substrate and one of the film.", "interface_dipole_eV": "How far joining raises the film's levels against the substrate's, from where a common vacuum level puts them."}, "search": ["the learned potential PET-MAD, with D3's dispersion, relaxed 32 placings, and has a work of separation of 1.38 J/m² for this one", "AgInO₂ ends, before relaxing and in one cell of its face, in O, AgIn at 0.6 Å, O at 1.2 Å, O at 2.7 Å", "Y₂Si₂O₇ ends, before relaxing and in one cell of its face, in Y, O₂ at 0.4 Å, Si₂O₃ at 1.7 Å"], "other_endings": [], "bonding": "shortest distance across 2.11 Å (O–In, the film's atom first); contacts within 1.17 times their covalent radii and 0.7 Å of both atoms' shortest: O–In 3.1 per nm² at 2.11–2.14 Å, Y–O 4.6 per nm² at 2.18–2.34 Å", "structure": {"cell_A": [[3.275, 6.582, 0.0], [-6.551, 6.582, 0.0], [0.0, 0.0, 60.48]], "symbols": "O Ag In O O Ag In O O Ag In O O Ag In O O Ag In O O Ag In O O Ag In O O Ag In O O Ag In O O Ag In O O Ag In O O Ag In O O Ag In O O Ag In O O Ag In O O Ag In O O Ag In O O Ag In O O Ag In O O Ag In O O Ag In O O Ag In O O Ag In O O Ag In O O Ag In O O Ag In O O Ag In O Y O O Si Si O O O O O Y Y O O Si Si O O O O O Y Y O O Si Si O O O O O Y Y O O Si Si O O O O O Y Y O O Si Si O O O O O Y Y O O Si Si O O O O O Y Y O O Si Si O O O O O Y Y O O Si Si O O O O O Y Y O O Si Si O O O O O Y Y O O Si Si O O O O O Y", "substrate_atoms": 108, "positions_from_the_learned_potential_A": [[-3.28, 8.63, 7.58], [-3.27, 6.66, 8.28], [-1.64, 9.75, 8.22], [-3.28, 11.18, 8.68], [-1.64, 9.46, 10.35], [-1.64, 7.47, 10.94], [-3.28, 10.78, 10.86], [-4.91, 5.47, 11.47], [-3.28, 10.26, 12.99], [-3.28, 8.27, 13.58], [-4.91, 4.98, 13.58], [-3.28, 12.87, 14.18], [-1.64, 11.08, 15.7], [-1.64, 9.09, 16.3], [-3.28, 12.38, 16.3], [-1.64, 7.1, 16.89], [-3.28, 11.89, 18.42], [-3.28, 9.9, 19.02], [-1.64, 6.61, 19.02], [-3.28, 7.92, 19.61], [-4.91, 6.12, 21.14], [-1.64, 10.72, 21.73], [-3.28, 7.43, 21.73], [-1.64, 8.73, 22.33], [-3.28, 6.94, 23.85], [-3.28, 11.53, 24.45], [-1.64, 8.24, 24.45], [-3.28, 9.55, 25.05], [-1.59, 7.73, 26.56], [-5.0, 5.67, 27.0], [-3.23, 9.03, 27.12], [-1.67, 10.33, 27.82], [-3.26, 8.5, 29.23], [-3.37, 6.39, 29.18], [-1.69, 9.75, 30.12], [-3.42, 11.09, 30.42], [-0.0, 2.05, 7.58], [0.0, 0.08, 8.28], [-4.91, 9.75, 8.22], [-0.0, 4.59, 8.68], [-4.91, 9.46, 10.35], [-4.91, 7.47, 10.94], [0.0, 4.2, 10.86], [1.64, 5.47, 11.47], [0.0, 3.68, 12.99], [0.0, 1.69, 13.58], [1.64, 4.98, 13.58], [0.0, 6.29, 14.18], [1.64, 4.49, 15.7], [-4.91, 9.09, 16.3], [0.0, 5.8, 16.3], [-4.91, 7.1, 16.89], [0.0, 5.31, 18.42], [0.0, 3.32, 19.02], [-4.91, 6.61, 19.02], [0.0, 1.33, 19.61], [1.64, 6.12, 21.14], [1.64, 4.14, 21.73], [0.0, 0.85, 21.73], [-4.91, 8.73, 22.33], [0.0, 0.36, 23.85], [0.0, 4.95, 24.45], [-4.91, 8.24, 24.45], [0.0, 2.96, 25.05], [-4.92, 7.7, 26.56], [1.63, 5.73, 27.06], [-0.04, 2.44, 27.14], [1.64, 3.71, 27.62], [-0.01, 1.92, 29.3], [-3.16, 13.0, 29.51], [-4.89, 9.75, 29.68], [0.2, 4.53, 30.33], [-0.0, 8.63, 7.58], [0.0, 6.66, 8.28], [-1.64, 3.17, 8.22], [-3.28, 4.59, 8.68], [-1.64, 2.88, 10.35], [1.64, 7.47, 10.94], [-3.28, 4.2, 10.86], [-1.64, 5.47, 11.47], [-3.28, 3.68, 12.99], [0.0, 8.27, 13.58], [-1.64, 4.98, 13.58], [-3.28, 6.29, 14.18], [-1.64, 4.49, 15.7], [-1.64, 2.51, 16.3], [-3.28, 5.8, 16.3], [1.64, 7.1, 16.89], [-3.28, 5.31, 18.42], [-3.28, 3.32, 19.02], [1.64, 6.61, 19.02], [0.0, 7.92, 19.61], [-1.64, 6.12, 21.14], [-1.64, 4.14, 21.73], [0.0, 7.43, 21.73], [-1.64, 2.15, 22.33], [0.0, 6.94, 23.85], [-3.28, 4.95, 24.45], [-1.64, 1.66, 24.45], [0.0, 9.55, 25.05], [1.6, 7.76, 26.57], [-1.54, 5.7, 27.06], [-0.0, 9.11, 27.23], [-1.6, 3.76, 27.83], [0.01, 8.58, 29.36], [0.02, 6.48, 29.47], [-1.59, 3.25, 30.07], [-3.32, 4.55, 30.25], [1.98, 5.09, 52.9], [-2.95, 10.15, 52.83], [-4.56, 6.61, 52.83], [-5.4, 6.96, 51.5], [-2.11, 9.8, 51.49], [-1.3, 8.38, 51.52], [-3.4, 12.5, 51.34], [-4.11, 4.26, 51.34], [-4.45, 6.86, 50.14], [-3.05, 9.9, 50.14], [1.98, 5.09, 49.64], [-3.75, 8.38, 48.67], [2.68, 6.65, 48.25], [-0.36, 10.11, 48.25], [-1.32, 10.24, 46.93], [-6.19, 6.52, 46.93], [-2.11, 11.67, 46.93], [-2.53, 9.15, 46.93], [-4.98, 7.61, 46.93], [-0.37, 10.12, 45.6], [2.69, 6.64, 45.6], [-3.75, 8.38, 45.22], [1.98, 5.09, 44.17], [-3.04, 9.93, 43.79], [-4.46, 6.83, 43.79], [-5.41, 6.95, 42.46], [-2.09, 9.81, 42.46], [-1.3, 8.38, 42.46], [-3.34, 12.44, 42.46], [-4.16, 4.32, 42.46], [-4.46, 6.83, 41.13], [-3.04, 9.93, 41.13], [1.98, 5.09, 40.75], [-3.75, 8.38, 39.7], [2.69, 6.64, 39.32], [-0.37, 10.12, 39.32], [-1.32, 10.24, 37.99], [-6.19, 6.52, 37.99], [-2.11, 11.67, 37.99], [-2.53, 9.15, 37.99], [-4.98, 7.61, 37.99], [-0.36, 10.13, 36.7], [2.7, 6.62, 36.66], [-3.75, 8.38, 36.24], [2.08, 5.01, 35.23], [-3.03, 9.84, 34.67], [-4.56, 6.9, 34.8], [-5.57, 7.03, 33.49], [-1.8, 9.68, 33.58], [-0.79, 8.57, 34.3], [-3.41, 12.42, 33.46], [-4.15, 4.45, 33.53], [-4.73, 7.01, 32.11], [-2.16, 9.16, 32.1], [1.63, 5.44, 31.91], [-2.94, 5.09, 52.9], [-1.31, 3.57, 52.83], [0.35, 6.61, 52.83], [-0.48, 6.96, 51.5], [-0.47, 3.22, 51.49], [0.34, 1.8, 51.52], [-1.76, 5.92, 51.34], [0.81, 4.26, 51.34], [0.46, 6.86, 50.14], [-1.42, 3.32, 50.14], [-2.94, 5.09, 49.64], [1.16, 8.38, 48.67], [-2.23, 6.65, 48.25], [1.27, 3.53, 48.25], [0.32, 3.66, 46.93], [-1.27, 6.52, 46.93], [-0.48, 5.09, 46.93], [-0.89, 2.57, 46.93], [-0.07, 7.61, 46.93], [1.27, 3.54, 45.6], [-2.23, 6.64, 45.6], [1.16, 8.38, 45.22], [-2.93, 5.09, 44.17], [-1.41, 3.35, 43.79], [0.45, 6.83, 43.79], [-0.5, 6.95, 42.46], [-0.45, 3.23, 42.46], [0.34, 1.8, 42.46], [-1.71, 5.86, 42.46], [0.75, 4.32, 42.46], [0.45, 6.83, 41.13], [-1.41, 3.35, 41.13], [-2.93, 5.09, 40.75], [1.16, 8.38, 39.7], [-2.23, 6.64, 39.32], [1.27, 3.54, 39.32], [0.32, 3.66, 37.99], [-1.27, 6.52, 37.99], [-0.48, 5.09, 37.99], [-0.89, 2.57, 37.99], [-0.07, 7.61, 37.99], [1.29, 3.52, 36.67], [-2.25, 6.66, 36.69], [1.14, 8.38, 36.22], [-2.98, 5.11, 35.32], [-1.46, 3.49, 34.88], [0.6, 6.63, 34.94], [-0.42, 7.07, 33.75], [-0.59, 3.29, 33.5], [0.03, 1.78, 33.63], [-1.77, 6.18, 33.76], [0.74, 4.25, 33.47], [0.24, 7.02, 32.29], [-1.55, 3.54, 32.21], [-3.06, 5.65, 32.1]], "relaxed_positions_A": [[-3.28, 8.63, 7.58], [-3.27, 6.66, 8.28], [-1.64, 9.75, 8.22], [-3.28, 11.18, 8.68], [-1.64, 9.46, 10.35], [-1.64, 7.47, 10.94], [-3.28, 10.78, 10.86], [-4.91, 5.47, 11.47], [-3.28, 10.26, 12.99], [-3.28, 8.27, 13.58], [-4.91, 4.98, 13.58], [-3.28, 12.87, 14.18], [-1.64, 11.08, 15.7], [-1.64, 9.09, 16.3], [-3.28, 12.38, 16.3], [-1.64, 7.1, 16.89], [-3.28, 11.89, 18.42], [-3.28, 9.9, 19.02], [-1.64, 6.61, 19.02], [-3.28, 7.92, 19.61], [-4.91, 6.12, 21.14], [-1.64, 10.72, 21.73], [-3.28, 7.43, 21.73], [-1.64, 8.73, 22.33], [-3.28, 6.94, 23.85], [-3.28, 11.53, 24.45], [-1.64, 8.24, 24.45], [-3.28, 9.55, 25.05], [-1.6, 7.73, 26.56], [-4.99, 5.68, 27.02], [-3.23, 9.04, 27.13], [-1.67, 10.34, 27.81], [-3.26, 8.51, 29.22], [-3.34, 6.42, 29.2], [-1.69, 9.77, 30.13], [-3.41, 11.12, 30.4], [-0.0, 2.05, 7.58], [0.0, 0.08, 8.28], [-4.91, 9.75, 8.22], [0.0, 4.59, 8.68], [-4.91, 9.46, 10.35], [-4.91, 7.47, 10.94], [0.0, 4.2, 10.86], [1.64, 5.47, 11.47], [0.0, 3.68, 12.99], [0.0, 1.69, 13.58], [1.64, 4.98, 13.58], [0.0, 6.29, 14.18], [1.64, 4.49, 15.7], [-4.91, 9.09, 16.3], [0.0, 5.8, 16.3], [-4.91, 7.1, 16.89], [0.0, 5.31, 18.42], [0.0, 3.32, 19.02], [-4.91, 6.61, 19.02], [0.0, 1.33, 19.61], [1.64, 6.12, 21.14], [1.64, 4.14, 21.73], [0.0, 0.85, 21.73], [-4.91, 8.73, 22.33], [0.0, 0.36, 23.85], [0.0, 4.95, 24.45], [-4.91, 8.24, 24.45], [0.0, 2.96, 25.05], [-4.92, 7.71, 26.56], [1.62, 5.74, 27.09], [-0.03, 2.45, 27.15], [1.64, 3.73, 27.62], [-0.01, 1.94, 29.3], [-3.15, 13.03, 29.55], [-4.89, 9.77, 29.68], [0.2, 4.56, 30.31], [-0.0, 8.63, 7.58], [0.0, 6.66, 8.28], [-1.64, 3.17, 8.22], [-3.28, 4.59, 8.68], [-1.64, 2.88, 10.35], [1.64, 7.47, 10.94], [-3.28, 4.2, 10.86], [-1.64, 5.47, 11.47], [-3.28, 3.68, 12.99], [0.0, 8.27, 13.58], [-1.64, 4.98, 13.58], [-3.28, 6.29, 14.18], [-1.64, 4.49, 15.7], [-1.64, 2.51, 16.3], [-3.28, 5.8, 16.3], [1.64, 7.1, 16.89], [-3.28, 5.31, 18.42], [-3.28, 3.32, 19.02], [1.64, 6.61, 19.02], [0.0, 7.92, 19.61], [-1.64, 6.12, 21.14], [-1.64, 4.14, 21.73], [0.0, 7.43, 21.73], [-1.64, 2.15, 22.33], [0.0, 6.94, 23.85], [-3.28, 4.95, 24.45], [-1.64, 1.66, 24.45], [0.0, 9.55, 25.05], [1.6, 7.76, 26.57], [-1.54, 5.71, 27.07], [-0.0, 9.11, 27.24], [-1.6, 3.76, 27.82], [0.0, 8.6, 29.36], [-0.03, 6.51, 29.54], [-1.59, 3.28, 30.07], [-3.32, 4.58, 30.25], [1.99, 5.08, 52.89], [-2.94, 10.15, 52.82], [-4.55, 6.6, 52.82], [-5.39, 6.95, 51.49], [-2.1, 9.8, 51.48], [-1.29, 8.37, 51.51], [-3.39, 12.49, 51.33], [-4.1, 4.26, 51.33], [-4.44, 6.85, 50.13], [-3.04, 9.9, 50.13], [1.99, 5.08, 49.63], [-3.74, 8.38, 48.66], [2.69, 6.64, 48.24], [-0.35, 10.11, 48.24], [-1.31, 10.23, 46.92], [-6.18, 6.52, 46.92], [-2.11, 11.66, 46.92], [-2.52, 9.14, 46.92], [-4.97, 7.6, 46.92], [-0.36, 10.11, 45.59], [2.7, 6.63, 45.59], [-3.74, 8.37, 45.21], [1.99, 5.08, 44.16], [-3.04, 9.92, 43.78], [-4.45, 6.82, 43.78], [-5.4, 6.94, 42.45], [-2.08, 9.81, 42.45], [-1.29, 8.37, 42.45], [-3.34, 12.43, 42.45], [-4.15, 4.31, 42.45], [-4.45, 6.82, 41.12], [-3.04, 9.92, 41.12], [1.99, 5.08, 40.74], [-3.74, 8.37, 39.69], [2.7, 6.63, 39.31], [-0.36, 10.12, 39.31], [-1.31, 10.23, 37.98], [-6.18, 6.52, 37.98], [-2.11, 11.66, 37.98], [-2.52, 9.14, 37.98], [-4.97, 7.6, 37.98], [-0.36, 10.12, 36.68], [2.72, 6.61, 36.65], [-3.74, 8.37, 36.25], [2.08, 5.01, 35.24], [-3.03, 9.84, 34.66], [-4.55, 6.9, 34.77], [-5.58, 7.04, 33.49], [-1.81, 9.68, 33.57], [-0.8, 8.57, 34.27], [-3.41, 12.42, 33.46], [-4.16, 4.45, 33.5], [-4.76, 7.04, 32.09], [-2.18, 9.16, 32.08], [1.63, 5.44, 31.94], [-2.93, 5.08, 52.89], [-1.3, 3.56, 52.82], [0.36, 6.6, 52.82], [-0.48, 6.95, 51.49], [-0.46, 3.21, 51.48], [0.35, 1.79, 51.51], [-1.75, 5.91, 51.33], [0.82, 4.26, 51.33], [0.47, 6.85, 50.13], [-1.41, 3.32, 50.13], [-2.93, 5.08, 49.63], [1.17, 8.38, 48.66], [-2.22, 6.64, 48.24], [1.28, 3.52, 48.24], [0.33, 3.65, 46.92], [-1.26, 6.52, 46.92], [-0.47, 5.08, 46.92], [-0.88, 2.56, 46.92], [-0.06, 7.6, 46.92], [1.28, 3.53, 45.59], [-2.22, 6.63, 45.59], [1.17, 8.37, 45.21], [-2.92, 5.08, 44.16], [-1.4, 3.34, 43.78], [0.46, 6.82, 43.78], [-0.49, 6.94, 42.45], [-0.45, 3.22, 42.45], [0.35, 1.79, 42.45], [-1.7, 5.85, 42.45], [0.76, 4.31, 42.45], [0.46, 6.82, 41.12], [-1.4, 3.34, 41.12], [-2.92, 5.08, 40.74], [1.17, 8.37, 39.69], [-2.22, 6.63, 39.31], [1.28, 3.53, 39.31], [0.33, 3.65, 37.98], [-1.26, 6.52, 37.98], [-0.47, 5.08, 37.98], [-0.88, 2.56, 37.98], [-0.06, 7.6, 37.98], [1.29, 3.51, 36.66], [-2.24, 6.65, 36.67], [1.16, 8.38, 36.23], [-2.99, 5.11, 35.32], [-1.46, 3.51, 34.87], [0.61, 6.63, 34.93], [-0.41, 7.07, 33.75], [-0.6, 3.28, 33.5], [0.0, 1.77, 33.65], [-1.77, 6.18, 33.75], [0.74, 4.23, 33.47], [0.25, 7.02, 32.28], [-1.55, 3.52, 32.2], [-3.08, 5.69, 32.11]], "largest_force_eV_per_A": 0.061}, "run_times": ["structure search with the learned potential PET-MAD and D3 (218 atoms): 399 s on 16 vCPUs (Intel Xeon).", "r²SCAN+rVV10 potentials and edges of a bulk crystal in our DFT code, 2 runs (4 to 11 atoms): 6 to 7 s each on 16 vCPUs (AMD EPYC, Intel Xeon).", "HSE06 band edges of a bulk crystal in our DFT code, 2 runs (4 to 11 atoms): 6 to 8 s each on 16 vCPUs (AMD EPYC).", "r²SCAN+rVV10 relaxation of a slab in our DFT code, 3 runs (108 to 218 atoms): 45 to 473 s each on 16 vCPUs (AMD EPYC).", "r²SCAN+rVV10 single point of a slab in our DFT code (218 atoms): 312 s on 60 vCPUs (AMD EPYC).", "r²SCAN+rVV10 single point of a slab in our DFT code, 2 runs (108 to 110 atoms): 132 to 168 s each on 16 vCPUs (AMD EPYC, Intel Xeon)."]}